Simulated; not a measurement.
{"formula": "Cm5O4(SeO3)2Cl3", "space_group": "C2/m", "property": "Bader charges", "method": {"name": "r²SCAN, with Bader's analysis of the density", "program": "our DFT code", "known_error": "In our tests on over 100 crystals, our DFT code's and VASP's mean charges of an element differed by 0.01 e in the median, and by about 0.3 e at most, in perchlorates, where our DFT code's match a calculation with all the electrons."}, "notes": ["Sites are numbered by element in the order of the structure's list, and are given only where an element's atoms differ by 0.05 e or more.", "A Bader charge is not an oxidation state: in a salt it's usually smaller, and in an alloy it also counts how the atoms share the space.", "Our own script averages the atoms' charges, and gives any maximum of the density on a bond between two like atoms of a non-metal or metalloid to those atoms.", "The values leave out spin–orbit coupling.", "The remaining notes are on the crystal's structure and ground state.", "Nearly all the compounds of Cm from which the hull is built are copies of like elements' compounds, so a missing competing phase is likelier than usual.", "The gap in r²SCAN is typically 20 to 30% too narrow, by our tests.", "With spin–orbit coupling a gap in r²SCAN is usually too narrow, so it needn't be nearer the real one than the gap without.", "r²SCAN can choose the wrong magnetic order, or give one to a crystal that really has none."], "caution": "The crystal's structure or ground state is in some doubt; see the notes after the results.", "structure": {"cell": {"a": 12.607, "b": 5.552, "c": 9.972, "beta": 89.78}, "sites": [["Cm", "2a", 0, 0, 0], ["Cm", "4i", 0.2901, 0, 0.8919], ["Cm", "4i", 0.3955, 0, 0.2411], ["Se", "4i", 0.0876, 0, 0.3148], ["Cl", "2d", 0, 0.5, 0.5], ["Cl", "4i", 0.1661, 0, 0.6463], ["O", "4i", 0.2169, 0, 0.2783], ["O", "8j", 0.0515, 0.2344, 0.2081], ["O", "8j", 0.146, 0.2552, 0.94]], "relaxed_in": "r²SCAN", "starting_structure": "a guess, made by putting other elements into another crystal's structure, with its cell estimated from like compounds, by learned potentials and a fit to DFT's volumes"}, "values": {"mean_charges_e": {"Cm": 2.15, "Se": 2.12, "Cl": -0.76, "O": -1.27}, "charges_of_unlike_sites_e": {"O1": -1.21, "O2": -1.23, "O3": -1.34}, "mean_basin_volumes_Å3": {"Cm": 17.5, "Se": 15.2, "Cl": 31.5, "O": 13.6}}, "ground_state": {"method": "r²SCAN", "program": "our DFT code", "energy_above_hull_meV_per_atom": 3, "magnetic_order": "antiferromagnetic", "kind_of_order_is_decided_in_this_method": false}, "notes_on_the_results": {"notes": ["The remaining notes are on the crystal's structure and ground state.", "The magnetic order is undecided, since the lowest states are too close to rank with confidence.", "The gap depends on the order: in r²SCAN and on the same k-points, another state, with a net moment of 7.0 μB per formula unit, has a gap that is 0.15 eV narrower.", "The ground state's band edges weren't searched for again with spin–orbit coupling, so its gap with that may be too wide."]}, "run_times": {"this_property": ["Our DFT code, r²SCAN single point with Bader charges (40 atoms, 60 k-points, spin-polarised): 1.8 min on 16 vCPUs (Intel Xeon)."]}}